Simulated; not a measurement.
{"formula": "SrAsF5", "space_group": "Pbcm", "property": "Bader charges", "method": {"name": "r²SCAN, with Bader's analysis of the density", "program": "our DFT code", "known_error": "In our tests on over 100 crystals, our DFT code's and VASP's mean charges of an element differed by 0.01 e in the median, and by about 0.3 e at most, in perchlorates, where our DFT code's match a calculation with all the electrons."}, "notes": ["Sites are numbered by element in the order of the structure's list, and are given only where an element's atoms differ by 0.05 e or more.", "A Bader charge is not an oxidation state: in a salt it's usually smaller, and in an alloy it also counts how the atoms share the space.", "Our own script averages the atoms' charges, and gives any maximum of the density on a bond between two like atoms of a non-metal or metalloid to those atoms.", "The remaining notes are on the crystal's structure and ground state.", "The gap of a halide in r²SCAN is typically 25 to 35% too narrow, by our tests."], "values": {"mean_charges_e": {"Sr": 1.76, "As": 2.06, "F": -0.76}, "charges_of_unlike_sites_e": {"F1": -0.72, "F2": -0.77, "F3": -0.77}, "mean_basin_volumes_Å3": {"Sr": 16.3, "As": 14.9, "F": 14.4}}, "structure": {"cell": {"a": 4.407, "b": 8.725, "c": 10.788}, "sites": [["Sr", "4c", -0.0096, 0.25, 0], ["As", "4d", 0.3697, 0.5653, 0.25], ["F", "4d", 0.089, 0.7144, 0.25], ["F", "8e", 0.0982, 0.0108, 0.6176], ["F", "8e", 0.5257, 0.6968, 0.1153]], "relaxed_in": "r²SCAN", "starting_structure": "a guess, made by putting other elements into another crystal's structure, and relaxing or resizing it with learned potentials"}, "ground_state": {"method": "r²SCAN", "program": "our DFT code", "energy_above_hull_meV_per_atom": 28, "magnetic_order": "none"}, "run_times": {"this_property": ["Our DFT code, r²SCAN single point with Bader charges (28 atoms, 108 k-points): 12 s on 16 vCPUs (AMD EPYC)."]}}